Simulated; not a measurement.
{"material": "Pmmn TaNi₃(010) on F-43m CuI(110)", "family": "metals on semiconductors and insulators", "design": {"substrate": "CuI", "film": "TaNi3", "fit": 1}, "method": "One abrupt interface between two stoichiometric slabs in vacuum, at 0 K, with the film strained to the substrate. Indices are on the axes of each space group's standard setting. Each crystal was relaxed beforehand in r²SCAN+rVV10 in VASP. The learned potential PET-MAD ranked its faces and endings, and with D3 chose the arrangement, and but for magnetic metals and some other magnets set the film's thinning and inner displacements and each slab's far face, which DFT holds as they are. r²SCAN+rVV10 in our DFT code (PAW, 480 eV, dipole correction) relaxed up to 6 Å on each side of the interface, and the same atoms of each slab alone, for up to three pairs of endings. The values are those of the pair with the highest work of separation less the cost of its two cuts, which is the potential's less what the bare slabs gain in DFT. Band edges are those of the unstrained bulk crystals in HSE06, plus any spin–orbit shift from r²SCAN in VASP, lined up by the atoms' potentials in each slab's middle, and followed to the interface along any field there.", "check_against_measurements": {"summary": "The barriers were compared with published measurements on 249 pairs, whatever face was measured and with a pair's two barriers related by its measured gap, and were 0.45 eV off for electrons and 0.53 for holes (root mean square), with the largest misses on wide gaps. Their differences between two substrates under one metal beat predicting none, though for electrons only narrowly without the gaps of over 5 eV, but those between two metals on one substrate didn't: they were 0.44 eV off against 0.38, though 70% of those measured at 0.2 eV or more had the right sign. The works were compared with those of 62 pairs, mostly from liquid drops on ceramics or glass and then raised by 28% (the median by which the solid metals' calculated surface energies exceed their liquids' measured surface tensions), and were 0.76 J/m² too high on average, most of all on nitrides, SiC and diamond, and their differences were worse than predicting none (1.04 against 0.54 J/m²). The dipole is unchecked. Where two metals' barriers were calculated to differ by 0.65 eV or more, the measured difference was typically a third of that, so a ranking of metals is the calculation's, and may not hold in real contacts. The 25 electron barriers that were calculated at 0.6 eV or less, with 1.5 eV or more for holes, were 0.5 eV too low on average. About a fifth of the library was added after this comparison: most of its magnets, ordered alloys and semimetals, every crystal of over 24 atoms, and those with Pr, Nd or a noble gas. Eleven electron barriers with those metals, seven of them Cr's, were then 0.77 eV off, or 0.43 without Cr on BN, which was 2.2 eV too low. Three more were stopped unfinished.", "properties": {"electron barrier": {"bar": "missed, with an error in a change of substrate of 0.63 eV, against a bar of 0.40 and 1.31 for predicting no change", "least_change_taken_as_resolved": "0.65 eV"}, "hole barrier": {"bar": "missed, with an error in a change of substrate of 0.80 eV, against a bar of 0.40 and 1.71 for predicting no change", "least_change_taken_as_resolved": "0.8 eV"}}, "failed": {"a barrier's change between two metals on one substrate": "an error of 0.44 eV, against a bar of 0.40 and 0.38 for predicting no change", "work of separation": "an error in a change of 1.04 J/m², against a bar of 0.45 and 0.54 for predicting no change"}}, "known_limit": "Against measurements of liquid metals on crystals with a gap, this method's works of separation did worse than predicting no change. They are those of ideal, clean faces, and can be many times the measured ones, above all on diamond, SiC and nitrides. Our DFT code often warns that a k-mesh, which is shifted off Γ, lacks the crystal's symmetry. For 107 bulk crystals with that warning, the HSE06 gaps were within 0.1 eV of VASP's. Its effect on the slabs is untested.", "warnings": ["Nothing tests how far the two crystals would react in time, or whether this interface could be grown. Other faces, endings or oxygen contents can give very different values."], "caution": "Some of these results are doubtful; see the notes after them.", "substrate": {"formula": "CuI", "space_group": "F-43m", "lattice_lengths_A": [5.985, 5.985, 5.985], "face": "(110)", "cells_in_the_ending": 1, "outer_planes_before_relaxing": "CuI, CuI at 2.1 Å", "on_the_relaxed_bare_face": "each element's outermost atom lies at a depth of 0.0 Å for I and 1.3 Å for Cu", "hse06_gap_eV": 2.56, "r2scan_rvv10_gap_without_spin_orbit_coupling_eV": 1.67, "spin_orbit_coupling_included": true, "bare_ionisation_energy_eV": 5.44, "bare_electron_affinity_eV": 2.88}, "film": {"formula": "TaNi3", "space_group": "Pmmn", "lattice_lengths_A": [4.198, 5.043, 4.493], "face": "(010)", "cells_in_the_ending": 1, "outer_planes_before_relaxing": "Ni₂, TaNi at 1.3 Å, Ni₂ at 2.5 Å", "on_the_relaxed_bare_face": "each element's outermost atom lies at a depth of 0.0 Å for Ni and 1.2 Å for Ta", "note": "The lattice lengths are the unstrained crystal's, and the bare levels the strained film's.", "bare_work_function_eV": 4.76}, "fit": "4 cells of TaNi₃(010) on 3 of CuI(110), with [100] along [1-10], in 76.0 Å² and 134 atoms; the film is strained by +0.8% and −0.1% in the plane and +0.0% along its normal", "values": {"electron_barrier_eV": 1.43, "hole_barrier_eV": 1.13, "work_of_separation_J_per_m2": 1.83, "shortest_distance_across_A": 2.35, "interface_dipole_eV": 0.44}, "standard_errors": {}, "definitions": {"electron_barrier_eV": "The substrate's conduction edge less the Fermi level.", "hole_barrier_eV": "The Fermi level less the substrate's valence edge.", "work_of_separation_J_per_m2": "The energy to part the interface into two relaxed slabs, with the film still strained.", "shortest_distance_across_A": "The shortest distance between an atom of the substrate and one of the film.", "interface_dipole_eV": "How far joining raises the film's levels against the substrate's, from where a common vacuum level puts them."}, "search": ["the learned potential PET-MAD, with D3's dispersion, relaxed 48 placings of 3 pairs of endings, and has a work of separation of 1.88 J/m² for this one", "CuI ends, before relaxing and in one cell of its face, in CuI, CuI at 2.1 Å", "TaNi₃ ends, before relaxing and in one cell of its face, in Ni₂, TaNi at 1.3 Å, Ni₂ at 2.5 Å"], "other_endings": ["in the same DFT with TaNi₃ ending in Ni, TaNi at 1.3 Å, Ni₂ at 2.5 Å (the cut goes through a plane of Ni₂, and leaves it partly filled, with Ni), which ranks 0.10 J/m² behind: electron barrier 1.29 eV, hole barrier 1.27 eV, dipole +0.24 eV and work of separation 1.97 J/m², with a bare work function of 4.41 eV for TaNi₃ and Ni–Cu nearest across (its joined cell's furthest atom, of Cu, moved 2.92 Å; less sure, for a rearranged joined cell, a rearranged bare slab and the start of a reaction or of mixing)", "in the same DFT with TaNi₃ ending in TaNi, Ni₂ at 1.3 Å, TaNi at 2.5 Å, which ranks 0.12 J/m² behind: electron barrier 1.24 eV, hole barrier 1.32 eV, dipole −0.25 eV and work of separation 1.71 J/m², with a bare work function of 3.87 eV for TaNi₃ and Ni–Cu nearest across (its joined cell's furthest atom, of Cu, moved 2.53 Å; less sure, for a rearranged joined cell, a rearranged bare slab and the start of a reaction or of mixing)"], "bonding": "shortest distance across 2.35 Å (Ni–Cu, the film's atom first); contacts within 1.17 times their covalent radii and 0.7 Å of both atoms' shortest: Ni–Cu 18.4 per nm² at 2.35–2.71 Å, Ni–I 7.9 per nm² at 2.45–2.61 Å, Ta–Cu 1.3 per nm² at 2.59 Å, Ta–I 1.3 per nm² at 3.14 Å", "structure": {"cell_A": [[4.232, 0.0, 0.0], [0.0, 17.955, 0.0], [0.0, 0.0, 43.2]], "symbols": "Cu I Cu I Cu I Cu I Cu I Cu I Cu I Cu I Cu I Cu I Cu I Cu I Cu I Cu I Cu I Cu I Cu I Cu I Cu I Cu I Cu I Cu I Cu I Cu I Cu I Cu I Cu I Ta Ni Ni Ni Ta Ni Ni Ni Ta Ni Ni Ni Ta Ni Ni Ni Ta Ni Ni Ni Ta Ni Ni Ni Ta Ni Ni Ni Ta Ni Ni Ni Ta Ni Ni Ni Ta Ni Ni Ni Ta Ni Ni Ni Ta Ni Ni Ni Ta Ni Ni Ni Ta Ni Ni Ni Ta Ni Ni Ni Ta Ni Ni Ni Ta Ni Ni Ni Ta Ni Ni Ni Ta Ni Ni Ni Ta Ni Ni Ni", "substrate_atoms": 54, "positions_from_the_learned_potential_A": [[4.21, 0.67, 7.81], [2.1, 1.43, 6.62], [2.14, 2.72, 8.8], [0.01, 4.35, 8.93], [0.01, 17.91, 10.93], [2.12, 1.45, 11.06], [2.12, 2.99, 13.13], [0.0, 4.49, 13.13], [0.0, 0.0, 15.25], [2.12, 1.5, 15.25], [2.12, 2.99, 17.36], [0.0, 4.49, 17.36], [0.0, 17.9, 19.5], [2.12, 1.42, 19.4], [2.25, 3.05, 21.39], [0.1, 4.45, 21.56], [3.48, 17.22, 24.15], [1.83, 1.41, 23.35], [4.21, 6.65, 7.81], [2.1, 7.42, 6.62], [2.14, 8.7, 8.8], [0.01, 10.33, 8.93], [0.01, 5.94, 10.93], [2.12, 7.43, 11.06], [2.12, 8.98, 13.13], [0.0, 10.47, 13.13], [0.0, 5.99, 15.25], [2.12, 7.48, 15.25], [2.12, 8.98, 17.36], [0.0, 10.47, 17.36], [4.23, 6.02, 19.46], [2.12, 7.52, 19.48], [2.18, 9.1, 21.64], [0.06, 10.55, 21.69], [3.51, 3.93, 24.18], [2.29, 7.06, 23.25], [4.21, 12.64, 7.81], [2.1, 13.4, 6.62], [2.14, 14.69, 8.8], [0.01, 16.32, 8.93], [0.01, 11.93, 10.93], [2.12, 13.42, 11.06], [2.12, 14.96, 13.13], [0.0, 16.46, 13.13], [0.0, 11.97, 15.25], [2.12, 13.47, 15.25], [2.12, 14.96, 17.36], [0.0, 16.46, 17.36], [0.02, 11.95, 19.48], [2.12, 13.45, 19.48], [1.99, 14.98, 21.57], [4.13, 16.45, 21.64], [1.29, 9.77, 24.05], [2.38, 13.46, 23.64], [1.28, 9.64, 36.46], [3.4, 12.73, 36.58], [1.28, 11.94, 35.38], [3.4, 10.55, 35.39], [3.4, 12.81, 34.13], [1.28, 9.81, 34.1], [3.4, 10.53, 32.84], [1.28, 11.95, 32.83], [1.29, 9.68, 31.58], [3.4, 12.68, 31.58], [1.28, 11.97, 30.34], [3.4, 10.54, 30.33], [3.4, 12.82, 29.05], [1.28, 9.82, 29.1], [3.39, 10.55, 27.86], [1.28, 11.99, 27.84], [1.28, 9.71, 26.63], [3.42, 12.68, 26.51], [1.3, 11.9, 25.4], [3.42, 10.49, 25.37], [1.28, 5.15, 36.46], [3.4, 8.24, 36.58], [1.28, 7.45, 35.38], [3.4, 6.06, 35.39], [3.4, 8.32, 34.13], [1.28, 5.32, 34.1], [3.4, 6.04, 32.84], [1.28, 7.46, 32.83], [1.29, 5.19, 31.58], [3.4, 8.19, 31.58], [1.28, 7.47, 30.33], [3.4, 6.05, 30.32], [3.39, 8.32, 29.04], [1.28, 5.32, 29.06], [3.39, 6.03, 27.82], [1.27, 7.45, 27.83], [1.25, 5.18, 26.53], [3.39, 8.2, 26.54], [1.24, 7.52, 25.41], [3.35, 6.05, 25.39], [1.28, 0.66, 36.46], [3.4, 3.75, 36.58], [1.28, 2.96, 35.38], [3.4, 1.57, 35.39], [3.4, 3.83, 34.13], [1.28, 0.83, 34.1], [3.4, 1.56, 32.84], [1.28, 2.98, 32.83], [1.29, 0.7, 31.58], [3.4, 3.7, 31.58], [1.29, 2.98, 30.33], [3.4, 1.56, 30.33], [3.4, 3.83, 29.05], [1.29, 0.84, 29.07], [3.41, 1.56, 27.82], [1.29, 2.98, 27.8], [1.29, 0.67, 26.58], [3.4, 3.71, 26.53], [1.29, 2.93, 25.34], [3.4, 1.51, 25.39], [1.28, 14.13, 36.46], [3.4, 17.21, 36.58], [1.28, 16.43, 35.38], [3.4, 15.04, 35.39], [3.4, 17.3, 34.13], [1.28, 14.29, 34.1], [3.4, 15.02, 32.84], [1.28, 16.44, 32.83], [1.29, 14.17, 31.58], [3.4, 17.17, 31.58], [1.29, 16.45, 30.34], [3.4, 15.02, 30.33], [3.41, 17.3, 29.06], [1.29, 14.3, 29.07], [3.41, 15.02, 27.84], [1.29, 16.44, 27.85], [1.27, 14.19, 26.56], [3.41, 17.15, 26.54], [1.29, 16.45, 25.36], [3.36, 15.03, 25.36]], "relaxed_positions_A": [[4.21, 0.67, 7.81], [2.1, 1.43, 6.62], [2.14, 2.72, 8.8], [0.01, 4.35, 8.93], [0.01, 17.91, 10.93], [2.12, 1.45, 11.06], [2.12, 2.99, 13.13], [0.0, 4.49, 13.13], [0.0, 0.0, 15.25], [2.12, 1.5, 15.25], [2.12, 2.99, 17.36], [0.0, 4.49, 17.36], [-0.02, 17.91, 19.51], [2.1, 1.42, 19.39], [2.21, 3.02, 21.4], [0.07, 4.42, 21.54], [3.48, 17.21, 24.16], [1.8, 1.38, 23.36], [4.21, 6.65, 7.81], [2.1, 7.42, 6.62], [2.14, 8.7, 8.8], [0.01, 10.33, 8.93], [0.01, 5.94, 10.93], [2.12, 7.43, 11.06], [2.12, 8.98, 13.13], [0.0, 10.47, 13.13], [0.0, 5.99, 15.25], [2.12, 7.48, 15.25], [2.12, 8.98, 17.36], [0.0, 10.47, 17.36], [4.21, 6.02, 19.47], [2.1, 7.53, 19.48], [2.15, 9.1, 21.67], [0.04, 10.56, 21.7], [3.5, 3.95, 24.21], [2.25, 7.05, 23.23], [4.21, 12.64, 7.81], [2.1, 13.4, 6.62], [2.14, 14.69, 8.8], [0.01, 16.32, 8.93], [0.01, 11.93, 10.93], [2.12, 13.42, 11.06], [2.12, 14.96, 13.13], [0.0, 16.46, 13.13], [0.0, 11.97, 15.25], [2.12, 13.47, 15.25], [2.12, 14.96, 17.36], [0.0, 16.46, 17.36], [0.01, 11.95, 19.48], [2.12, 13.45, 19.47], [1.93, 14.97, 21.54], [4.07, 16.44, 21.63], [1.27, 9.74, 24.07], [2.32, 13.53, 23.67], [1.3, 9.64, 36.48], [3.41, 12.73, 36.6], [1.29, 11.94, 35.41], [3.41, 10.55, 35.42], [3.41, 12.81, 34.15], [1.29, 9.81, 34.12], [3.41, 10.54, 32.86], [1.3, 11.96, 32.85], [1.3, 9.68, 31.6], [3.41, 12.69, 31.6], [1.3, 11.97, 30.34], [3.41, 10.54, 30.35], [3.42, 12.82, 29.06], [1.29, 9.82, 29.12], [3.41, 10.55, 27.86], [1.3, 11.98, 27.85], [1.28, 9.69, 26.65], [3.44, 12.68, 26.53], [1.35, 11.88, 25.42], [3.45, 10.49, 25.36], [1.3, 5.15, 36.48], [3.41, 8.24, 36.6], [1.29, 7.46, 35.41], [3.41, 6.07, 35.42], [3.41, 8.32, 34.15], [1.29, 5.32, 34.12], [3.41, 6.05, 32.86], [1.3, 7.47, 32.85], [1.3, 5.19, 31.6], [3.41, 8.2, 31.6], [1.29, 7.47, 30.34], [3.41, 6.05, 30.34], [3.4, 8.33, 29.06], [1.29, 5.32, 29.07], [3.39, 6.04, 27.84], [1.28, 7.45, 27.85], [1.25, 5.19, 26.55], [3.38, 8.2, 26.55], [1.23, 7.51, 25.42], [3.33, 6.05, 25.4], [1.3, 0.66, 36.48], [3.41, 3.75, 36.6], [1.29, 2.97, 35.41], [3.41, 1.58, 35.42], [3.41, 3.84, 34.15], [1.29, 0.83, 34.12], [3.41, 1.56, 32.86], [1.3, 2.98, 32.85], [1.3, 0.71, 31.6], [3.41, 3.71, 31.6], [1.3, 2.98, 30.33], [3.42, 1.56, 30.34], [3.41, 3.84, 29.07], [1.3, 0.85, 29.08], [3.43, 1.56, 27.83], [1.3, 2.99, 27.82], [1.3, 0.69, 26.59], [3.4, 3.69, 26.54], [1.32, 2.95, 25.33], [3.43, 1.5, 25.37], [1.3, 14.13, 36.48], [3.41, 17.22, 36.6], [1.29, 16.43, 35.41], [3.41, 15.04, 35.42], [3.41, 17.3, 34.15], [1.29, 14.3, 34.12], [3.41, 15.03, 32.86], [1.3, 16.45, 32.85], [1.3, 14.17, 31.6], [3.41, 17.18, 31.6], [1.3, 16.45, 30.34], [3.42, 15.03, 30.34], [3.41, 17.31, 29.08], [1.3, 14.31, 29.07], [3.42, 15.03, 27.85], [1.3, 16.45, 27.86], [1.29, 14.18, 26.57], [3.42, 17.17, 26.55], [1.31, 16.45, 25.36], [3.39, 15.06, 25.39]], "largest_force_eV_per_A": 0.015}, "notes_on_the_results": {"warnings": ["The joined cell has rearranged, moving an atom of Cu in CuI by 2.6 Å, and another search could end elsewhere.", "The crystals have begun to react or mix, and the values include that. These atoms have lost at least half of their shortest bonds to their own crystal, and are bonded to the other: 1 I of CuI (from Cu to Ni).", "Alone, the slab of CuI has rearranged, moving an atom of Cu by 1.4 Å. Its bare levels are that slab's, and the work is measured against it."]}, "run_times": ["structure search with the learned potential PET-MAD and D3 (134 atoms): 432 s on 16 vCPUs (AMD EPYC).", "r²SCAN+rVV10 potentials and edges of a bulk crystal in our DFT code (2 atoms): 13 s on 16 vCPUs (Intel Xeon).", "HSE06 band edges of a bulk crystal in our DFT code (2 atoms): 7 s on 16 vCPUs (AMD EPYC).", "r²SCAN+rVV10 relaxation of a slab in our DFT code, 7 runs (54 to 134 atoms): 56 to 1,488 s each on 16 vCPUs (AMD EPYC).", "r²SCAN+rVV10 single point of a slab in our DFT code, 7 runs (54 to 134 atoms): 105 to 936 s each on 16 vCPUs (AMD EPYC, Intel Xeon)."]}